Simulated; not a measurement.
{"series": "Selective deposition: each precursor on a layer of MeSO₃H [methanesulfonic acid] on amorphous HfO₂ with 6.7 OH per nm²", "what_changes": "the precursor", "about": "These values are gathered from the members' own records, and the series may have further members that aren't given here. A pair of members is compared in the methods that have both. The methods disagree on it if two put it in opposite orders, each by more than any stated margin, and it's otherwise too close to tell if one is within that margin. Signs are counted likewise. A percentage is null where the mean size is within the margin. Agreement between methods doesn't show that they're right.", "quantities": [{"quantity": "the whole precursor's adsorption energy on the full layer, in eV", "methods_and_checks": ["Plane-wave PAW DFT on slabs in the DFT code. Learned potentials proposed the structures, r²SCAN+rVV10 converged them, and any other method is a single point on those. Energies have no zero-point terms. Each member has the fastest of its searched reactions, by transition-state theory at 250 °C and 10 Pa, so the sort can change along the series. A product can fall back until its by-product leaves, or until a further step uses it up, which is assumed to take a second. An H atom that splits off an arriving molecule on a metal is assumed not to return. The layer is one packing in a small periodic cell, on an ideal slab, and a missing molecule repeats in every cell. A real layer has a range of gaps, and boundaries and dirt, and can spread aside to make room. A co-reactant can also change it, as by hydrolysing a silane's remaining ligands. So these numbers don't say whether a real film grows. No barrier in a layer has been checked against a measurement. Forty cases on layers were searched again, from another seed and with twice the effort. In r²SCAN+rVV10, 76 bound states moved by 0.06 eV on average (5% of the binding), and three were lower by 0.2 to 0.9 eV. 126 reactions' tops moved by 0.15 eV (13% of their mean distance from the gas's level): 12 were lower by 0.2 to 1.3 eV, and 14 higher by 0.2 to 1.0. So the fastest rate at 250 °C moved over a hundredfold on 17 of 75 faces. Both searches share their potentials and their rules for sites, and can miss the same path. These are calculated steps on ideal slabs, and no forecast of whether or where a film grows, even where the methods agree. A rule that we built on such steps called 22 of 50 published cases of selective deposition rightly (44%), where always saying “no selectivity” gets 25."], "members": [{"member": "HfCl₄ [hafnium tetrachloride]", "r²SCAN+rVV10": -1.19, "rev-vdW-DF2": -1.02, "optB88-vdW": -1.19, "HSE06-D3(BJ)": -1.29, "ωB97M-V": -1.29}]}, {"quantity": "the energy of the fastest reaction's top on the full layer, from the reactants, in eV"}, {"quantity": "the whole precursor's adsorption energy on the layer with one molecule missing, in eV", "methods_and_checks": ["Plane-wave PAW DFT on slabs in the DFT code. Learned potentials proposed the structures, r²SCAN+rVV10 converged them, and any other method is a single point on those. Energies have no zero-point terms. Each member has the fastest of its searched reactions, by transition-state theory at 250 °C and 10 Pa, so the sort can change along the series. A product can fall back until its by-product leaves, or until a further step uses it up, which is assumed to take a second. An H atom that splits off an arriving molecule on a metal is assumed not to return. The layer is one packing in a small periodic cell, on an ideal slab, and a missing molecule repeats in every cell. A real layer has a range of gaps, and boundaries and dirt, and can spread aside to make room. A co-reactant can also change it, as by hydrolysing a silane's remaining ligands. So these numbers don't say whether a real film grows. No barrier in a layer has been checked against a measurement. Forty cases on layers were searched again, from another seed and with twice the effort. In r²SCAN+rVV10, 76 bound states moved by 0.06 eV on average (5% of the binding), and three were lower by 0.2 to 0.9 eV. 126 reactions' tops moved by 0.15 eV (13% of their mean distance from the gas's level): 12 were lower by 0.2 to 1.3 eV, and 14 higher by 0.2 to 1.0. So the fastest rate at 250 °C moved over a hundredfold on 17 of 75 faces. Both searches share their potentials and their rules for sites, and can miss the same path. These are calculated steps on ideal slabs, and no forecast of whether or where a film grows, even where the methods agree. A rule that we built on such steps called 22 of 50 published cases of selective deposition rightly (44%), where always saying “no selectivity” gets 25."], "members": [{"member": "HfCl₄ [hafnium tetrachloride]", "r²SCAN+rVV10": -1.25, "rev-vdW-DF2": -0.95, "optB88-vdW": -1.21, "HSE06-D3(BJ)": -1.33, "ωB97M-V": -1.39}]}, {"quantity": "the energy of the fastest reaction's top on the layer with one molecule missing, from the reactants, in eV"}]}